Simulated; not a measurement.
{"series": "Wet etching by H₃O⁺ (hydrolysis), with 4 further water molecules: Si(OH)₃ bound to N", "what_changes": "the group that leaves", "about": "These values are gathered from the members' own records, and the series may have further members that aren't given here. A pair of members is compared in the methods that have both. The methods disagree on it if two put it in opposite orders, each by more than any stated margin, and it's otherwise too close to tell if one is within that margin. Signs are counted likewise. A percentage is null where the mean size is within the margin. Agreement between methods doesn't show that they're right.", "quantities": [{"quantity": "the free-energy barrier at 25 °C, in kJ/mol, as the largest rise from the separate reactants, their complex or an intermediate", "methods_and_checks": ["Each cluster is a free molecule, whose name gives the bond that breaks after a dash, or as atoms 1 and 2 of its SMILES, and one step's rate isn't a film's etch rate. The functionals' values are def2-TZVPD single points by PySCF 2.15.1, in SMD water unless another continuum is named, on B3LYP-D4's structures, which a learned potential proposed, and with B3LYP-D4's vibrations. Any CCSD(T) is Psi4 1.11's DLPNO, with MP2's correction to the basis limit and ωB97M-V's solvation. The separate reactants are the cluster alone, and the etchant with its waters, each at 1 mol/L but for water, which is pure. Every method's barrier is along the path whose top is the lowest found by ωB97M-V, though it may start from a minimum beside that path, and every method's highest free energy is on that same path, which needn't be the lowest by the other methods. These calculations missed their check against measurements. ωB97M-V's barriers are 13 kJ/mol (17%) off on average for molecules in water, and order 49 of 53 clearly different pairs rightly, but its differences are about as far off as the measured ones are large. Against films' etch rates it's 27 kJ/mol (30%) off for Si, Ge and their compounds, and 44 (54%) too low for metals' oxides. It orders only 24 of 35 clear pairs of films rightly, and wrongly makes nitride faster than silica in dilute HF, and Ge slower than Si in H₂O₂.", "Water's own path also runs in such a bath, so a barrier above water's doesn't mean that this etchant slows the step."], "members": [{"member": "Si(OH)₃–NH₂", "note": "Associative.", "ωB97M-V": 28.1, "PBE0-D3(BJ)": 25.0, "r²SCAN-D4": 23.9, "LC-ωPBE-D3(BJ)": 30.3, "CCSD(T)": 33.5, "ωB97M-V in C-PCM": 27.8}, {"member": "Si(OH)₃–NHSiH₃", "note": "Associative.", "ωB97M-V": 33.5, "PBE0-D3(BJ)": 35.5, "r²SCAN-D4": 32.3, "LC-ωPBE-D3(BJ)": 36.1, "ωB97M-V in C-PCM": 33.1}], "agreement": {"margin": 4.0, "all methods": {"on_each_member's_sign": {"agree": 2, "disagree": 0}, "on_each_pair's_order": {"agree": 1, "disagree": 0}}, "PBE0-D3(BJ) against ωB97M-V": {"on_each_member's_sign": {"agree": 2, "disagree": 0}, "on_each_pair's_order": {"agree": 1, "disagree": 0}, "mean_difference": -0.55, "mean_absolute_difference_as_percent_of_the_mean_size": 8.3, "mean_absolute_difference_in_changes_between_members_as_percent_of_their_mean_size": 94.4}, "r²SCAN-D4 against ωB97M-V": {"on_each_member's_sign": {"agree": 2, "disagree": 0}, "on_each_pair's_order": {"agree": 1, "disagree": 0}, "mean_difference": -2.7, "mean_absolute_difference_as_percent_of_the_mean_size": 8.8, "mean_absolute_difference_in_changes_between_members_as_percent_of_their_mean_size": 55.6}, "LC-ωPBE-D3(BJ) against ωB97M-V": {"on_each_member's_sign": {"agree": 2, "disagree": 0}, "on_each_pair's_order": {"agree": 1, "disagree": 0}, "mean_difference": 2.4, "mean_absolute_difference_as_percent_of_the_mean_size": 7.8, "mean_absolute_difference_in_changes_between_members_as_percent_of_their_mean_size": 7.4}, "ωB97M-V in C-PCM against ωB97M-V": {"on_each_member's_sign": {"agree": 2, "disagree": 0}, "on_each_pair's_order": {"agree": 1, "disagree": 0}, "mean_difference": -0.35, "mean_absolute_difference_as_percent_of_the_mean_size": 1.1, "mean_absolute_difference_in_changes_between_members_as_percent_of_their_mean_size": 1.9}}}, {"quantity": "the path's highest free energy above the separate reactants at 25 °C, in kJ/mol", "methods_and_checks": ["Each cluster is a free molecule, whose name gives the bond that breaks after a dash, or as atoms 1 and 2 of its SMILES, and one step's rate isn't a film's etch rate. The functionals' values are def2-TZVPD single points by PySCF 2.15.1, in SMD water unless another continuum is named, on B3LYP-D4's structures, which a learned potential proposed, and with B3LYP-D4's vibrations. Any CCSD(T) is Psi4 1.11's DLPNO, with MP2's correction to the basis limit and ωB97M-V's solvation. The separate reactants are the cluster alone, and the etchant with its waters, each at 1 mol/L but for water, which is pure. Every method's barrier is along the path whose top is the lowest found by ωB97M-V, though it may start from a minimum beside that path, and every method's highest free energy is on that same path, which needn't be the lowest by the other methods. These calculations missed their check against measurements. ωB97M-V's barriers are 13 kJ/mol (17%) off on average for molecules in water, and order 49 of 53 clearly different pairs rightly, but its differences are about as far off as the measured ones are large. Against films' etch rates it's 27 kJ/mol (30%) off for Si, Ge and their compounds, and 44 (54%) too low for metals' oxides. It orders only 24 of 35 clear pairs of films rightly, and wrongly makes nitride faster than silica in dilute HF, and Ge slower than Si in H₂O₂.", "Water's own path also runs in such a bath, so a barrier above water's doesn't mean that this etchant slows the step."], "members": [{"member": "Si(OH)₃–NH₂", "ωB97M-V": 5.5, "PBE0-D3(BJ)": 4.0, "r²SCAN-D4": -1.9, "LC-ωPBE-D3(BJ)": 8.3, "CCSD(T)": 9.9, "ωB97M-V in C-PCM": 0.6}, {"member": "Si(OH)₃–NHSiH₃", "ωB97M-V": 33.5, "PBE0-D3(BJ)": 35.5, "r²SCAN-D4": 32.3, "LC-ωPBE-D3(BJ)": 36.1, "ωB97M-V in C-PCM": 33.1}], "agreement": {"margin": 4.0, "all methods": {"on_each_member's_sign": {"agree": 1, "disagree": 0, "too_close_to_tell": 1}, "on_each_pair's_order": {"agree": 1, "disagree": 0}}, "PBE0-D3(BJ) against ωB97M-V": {"on_each_member's_sign": {"agree": 1, "disagree": 0, "too_close_to_tell": 1}, "on_each_pair's_order": {"agree": 1, "disagree": 0}, "mean_difference": 0.25, "mean_absolute_difference_as_percent_of_the_mean_size": 9.0, "mean_absolute_difference_in_changes_between_members_as_percent_of_their_mean_size": 12.5}, "r²SCAN-D4 against ωB97M-V": {"on_each_member's_sign": {"agree": 1, "disagree": 0, "too_close_to_tell": 1}, "on_each_pair's_order": {"agree": 1, "disagree": 0}, "mean_difference": -4.3, "mean_absolute_difference_as_percent_of_the_mean_size": 22.1, "mean_absolute_difference_in_changes_between_members_as_percent_of_their_mean_size": 22.1}, "LC-ωPBE-D3(BJ) against ωB97M-V": {"on_each_member's_sign": {"agree": 2, "disagree": 0}, "on_each_pair's_order": {"agree": 1, "disagree": 0}, "mean_difference": 2.7, "mean_absolute_difference_as_percent_of_the_mean_size": 13.8, "mean_absolute_difference_in_changes_between_members_as_percent_of_their_mean_size": 0.7}, "ωB97M-V in C-PCM against ωB97M-V": {"on_each_member's_sign": {"agree": 1, "disagree": 0, "too_close_to_tell": 1}, "on_each_pair's_order": {"agree": 1, "disagree": 0}, "mean_difference": -2.65, "mean_absolute_difference_as_percent_of_the_mean_size": 13.6, "mean_absolute_difference_in_changes_between_members_as_percent_of_their_mean_size": 16.1}}}]}